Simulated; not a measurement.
{"property": "local vibrational modes of a defect", "host": "wurtzite BeO", "formula": "BeO", "defect": "B on a site of Be paired with F on a site of O", "symbol": "B_Be–F_O", "charge": "-2", "space_group_of_the_host": "P6_3mc", "series": ["Local modes of B on a site of Be paired with another defect, in wurtzite BeO", "Local modes of B_Be–F_O in wurtzite BeO, by charge", "Local modes of B_Be–F_O(-2) across hosts"], "method": "Every value is calculated by DFT, and not measured, in the plane-wave PAW program VASP 6.6.1, and is in the meta-GGA r²SCAN unless it's under another method's name. The cell has 224 sites, on the lattice of r²SCAN in our DFT code, with one mean-value k-point, a cutoff of 500 eV and the PAW files B_GW, Be, F_GW_new and O_GW_new. Its charge has a uniform background, and its forces no correction for that. Each run began with a rough one in PBEsol, from neutral atoms, whose mismatch in charge can set off a BRMIX warning there. The form and spin that it starts from were the lowest at this charge in HSE06, in a search of many sites, shapes and spins in our DFT code, on an earlier build, in which this charge is stable for some Fermi levels. That leaves out states whose carrier spreads into the host's bands. Such a search misses a lower form in about 4% of cases. r²SCAN relaxed that start, and moved each light atom (B#2 and F#1) by ±0.02 Å along three axes. The other force constants began as the perfect supercell's in r²SCAN, with guessed springs for new bonds. Those that a local mode needs were then calculated, by further moves along it, until at least 95% of it lay along calculated moves. That analysis is by our own code. To compare methods, r²SCAN, the screened hybrid HSE06 and the GGAs PBEsol and RPBE were each set to relax the defect in a cell of 104 sites with one k-point, and to move it there along the highest of those modes, up to three (only the highest of a degenerate set), allowing for a small change in their shape. All keep that one lattice. Each method's own would change its values. There is no dispersion term, spin–orbit coupling, temperature or zero-point expansion of the lattice.", "lab_check": "For modes of heavier atoms, r²SCAN passed a check against 45 measured lines in semiconductors, with none in an oxide. It found no mode for one. Its harmonic values of the rest were 2.0% off on average and 9% at worst, and its changes between defects in one host were 8% off, with the right sign in 269 of the 270 that were over 3%. HSE06 was about 2% off, and PBEsol and RPBE 3 to 4% too low. Over both H and heavier atoms, 45 isotope shifts were 4.6% off. Most of the measured lines were read in abstracts, reviews and tables, and no mode in a gap of the host's bands was among them.", "known_error": "Most defects' modes in such crystals differ by under 3% between this cell and a smaller one. But among those for which the smaller was given up, as here, they differed by up to 15%, and no cell larger than this one was tried. Harder PAW files at 950 eV changed 115 defects' modes by 0.5% on average and 7% at most. Moving every atom changed three defects' by at most 0.2%. A mode near a band's edge can count as local in one cell and not in another, and one can be missed if it's weakly localised, above all in a gap, or if it lies mostly on a displaced neighbour. Under 1,000 cm⁻¹ HSE06's values, which come from its forces, are now and then rough. ", "definitions": "A local mode here lies outside the perfect crystal's phonon bands (over 1% above their top, or in a gap and 2.5% clear of them), and has at least 30% of its kinetic energy on the light atoms and their neighbours. The defect's other atoms may have modes of their own, which are given apart, and only where they were calculated and lie over 2% above the bands. The point group is that of the atoms within about 3 Å of the defect, to 0.05 Å. Modes that it makes degenerate are given as one, at their mean, since the cell's shape and its k-points can split them, and can lower the point group too. Wavenumbers are harmonic unless they're called anharmonic, and are for each element's commonest isotope. Whether a mode shows in infrared absorption or Raman scattering isn't calculated. A light atom's force constants and own wavenumbers are with every other atom held, along its three principal axes, and aren't lines of a spectrum. Its quartiles are those of the wavenumbers among which its kinetic energy along that axis is shared once all atoms move. Inside the host's bands these are rough, since they rest mostly on the perfect crystal's force constants, and are no sharp lines. A small v is a vacancy.", "notes": ["A smaller cell, of 104 sites, was tried first and given up. A light atom's bond came out 2.9% off the search's.", "HSE06 has no value for a mode that may mix strongly with others in that method, or that it found unstable."], "structure_in_r²SCAN": {"shape": "One F lies 0.79 Å from a 4-fold site of O, with 3 Be at 1.54 to 1.73 Å. One B lies 0.81 Å from a 4-fold site of Be, with 1 O at 1.46 Å and 4 Be at 1.89 to 2.02 Å. Those two atoms are 2.26 Å apart. Of the host's other atoms, these have drawn together: Be–Be from 2.69 to 2.05 Å. Of the host's other atoms, these have drawn apart: Be–O from 1.64 to 2.54 Å and O–Be from 1.64 to 2.33 Å.", "point_group": "C1", "atoms_Å": {"F#1": "0.000 0.000 0.000", "B#2": "-1.319 0.945 1.580", "O#3": "-1.943 1.179 2.876", "Be#4": "-0.470 0.314 -1.434", "Be#5": "0.624 1.161 1.083", "Be#6": "-0.887 -0.862 1.216", "Be#7": "-0.685 2.738 1.140", "Be#8": "-0.458 0.244 3.272", "Be#9": "-3.225 3.497 0.982"}, "largest_force_left_eV/Å": 0.008}, "electrons_in_r²SCAN": {"net_spin_μB": 0, "least_gap_within_one_spin_at_the_k_point_eV": 2.43, "energies_of_other_net_spins_above_it_unrelaxed_with_104_sites_and_one_k_point_eV": {"2 μB": 1.4}}, "top_of_the_host's_phonon_bands_in_r²SCAN": "1090 cm⁻¹, from the force constants of a perfect cell of 224 sites. Those lack the long-range field of the longest longitudinal optical waves, which may lie higher, or in a gap. Without that field a gap among the optical bands can also close, and a mode in it then isn't listed.", "local_modes": [{"r²SCAN_wavenumber_cm⁻¹": 1110, "degeneracy": 1, "lies": "2% above the host's phonon bands, but so near them that the longest longitudinal optical waves, which the cell lacks, may reach it", "motion": "It mainly stretches O#3–B#2.", "shares_of_its_kinetic_energy": {"B#2": 0.23, "O#3": 0.16, "Be#9": 0.09}, "moves_for_a_longest_of_1": {"F#1": "-0.03 0.03 0.06", "B#2": "0.56 -0.29 -0.77", "O#3": "-0.39 0.14 0.55", "Be#4": "-0.04 0.04 0.09", "Be#5": "-0.14 0.00 0.01", "Be#6": "-0.03 0.25 -0.01", "Be#7": "0.19 -0.15 0.05", "Be#8": "0.18 -0.09 -0.19", "Be#9": "0.55 -0.21 -0.32"}, "changes_of_bonds_with_those_moves": {"B#2–O#3": 1.65, "B#2–Be#6": -0.8, "B#2–Be#7": -0.18, "B#2–Be#5": -0.85, "B#2–Be#8": 0.25, "F#1–Be#6": -0.16}, "direction_of_B#2's_move": "39° from the c axis", "isotopes_in_r²SCAN": [{"change": "¹⁰B in place of ¹¹B at B#2", "wavenumber_cm⁻¹": 1128, "shift_cm⁻¹": 18.1}], "by_method_with_104_sites_and_one_k_point_cm⁻¹": {"r²SCAN": 1111, "PBEsol": 1085, "RPBE": 1095}, "methods'_range_as_%_of_their_mean": 2.4}], "light_atoms_in_r²SCAN": [{"atom": "B#2", "neighbours_Å": {"O#3": 1.458, "Be#6": 1.893, "Be#7": 1.952, "Be#5": 2.017, "Be#8": 2.023}, "principal_axes": [{"axis": "-0.57 0.28 0.77", "force_constant_eV/Å²": 31.9, "own_wavenumber_cm⁻¹": 888, "quartiles_cm⁻¹": [580, 1030, 1090]}, {"axis": "-0.20 0.86 -0.47", "force_constant_eV/Å²": 20.6, "own_wavenumber_cm⁻¹": 714, "quartiles_cm⁻¹": [570, 750, 840]}, {"axis": "0.79 0.42 0.44", "force_constant_eV/Å²": 11.2, "own_wavenumber_cm⁻¹": 526, "quartiles_cm⁻¹": [330, 520, 620]}]}, {"atom": "F#1", "neighbours_Å": {"Be#4": 1.542, "Be#5": 1.705, "Be#6": 1.734}, "principal_axes": [{"axis": "-0.04 0.14 0.99", "force_constant_eV/Å²": 21.7, "own_wavenumber_cm⁻¹": 557, "quartiles_cm⁻¹": [310, 530, 690]}, {"axis": "0.94 -0.32 0.09", "force_constant_eV/Å²": 11.4, "own_wavenumber_cm⁻¹": 404, "quartiles_cm⁻¹": [210, 310, 480]}, {"axis": "0.33 0.94 -0.12", "force_constant_eV/Å²": 10.4, "own_wavenumber_cm⁻¹": 386, "quartiles_cm⁻¹": [260, 310, 420]}]}], "bonds_by_method_with_104_sites_and_one_k_point_Å": {"B#2–O#3": {"r²SCAN": 1.462, "HSE06": 1.452, "PBEsol": 1.472, "RPBE": 1.472}, "F#1–Be#4": {"r²SCAN": 1.493, "HSE06": 1.49, "PBEsol": 1.499, "RPBE": 1.503}}, "host_crystal": {"primitive_cell_Å": ["2.6907 0.0000 0.0000", "-1.3454 2.3303 0.0000", "0.0000 0.0000 4.3706"], "supercell_matrices": {"224 sites": [[-3, -5, 1], [-5, -3, -1], [4, 1, -2]], "104 sites": [[-1, -4, 0], [-3, 1, 0], [-1, -2, -2]]}}, "run_times": ["r²SCAN relaxation, force constants and local modes, in VASP, in the small cell (104 atoms): 2,176 s on 16 vCPUs (AMD EPYC).", "r²SCAN relaxation, force constants and local modes, in VASP, in the main cell (224 atoms): 8,256 s on 32 vCPUs (AMD EPYC).", "r²SCAN relaxation and displacements, in VASP, in the small cell (104 atoms): 1,489 s on 16 vCPUs (AMD EPYC).", "HSE06 relaxation and displacements, in VASP, in the small cell (104 atoms): 2,053 s on 16 vCPUs (Intel Xeon).", "PBEsol relaxation and displacements, in VASP, in the small cell (104 atoms): 565 s on 16 vCPUs (AMD EPYC).", "RPBE relaxation and displacements, in VASP, in the small cell (104 atoms): 507 s on 16 vCPUs (AMD EPYC).", "r²SCAN single point at another spin, in VASP, in the small cell (104 atoms): 287 s on 16 vCPUs (AMD EPYC)."]}